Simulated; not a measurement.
{"formula": "Pt2SnSe6", "space_group": "C2/m", "property": "electric field gradients and quadrupole couplings", "method": {"name": "r²SCAN+rVV10", "program": "dft", "known_error": "In our tests on 74 crystals, 83 quadrupole couplings of various elements lay typically 10% from the measured ones, and within 25% four times in five, though small ones can be far off."}, "notes": ["The gradients are for atoms at rest. Vzz is the tensor's principal value of largest size. A site's number counts its element's sites in the structure's order.", "Spin–orbit coupling is left out, which can move the gradients at and beside Pt and Sn. In our tests it moved some heavy elements' by next to nothing, and Bi's in Bi₂Se₃ by over half."], "caution": "Some of these results are doubtful; see the notes after them.", "values": {"sites": {"Pt": {"Vzz_1e21_V_per_m2": null}, "Sn": {"Vzz_1e21_V_per_m2": -4.33, "asymmetry": 0.96}, "Se1": {"Vzz_1e21_V_per_m2": -13.5, "asymmetry": 0.15, "Vzz_axis": "at 72° to its shortest bond (to Pt)"}, "Se2": {"Vzz_1e21_V_per_m2": -9.28, "asymmetry": 0.07, "Vzz_axis": "at 58° to its shortest bond (to Pt)"}, "Se3": {"Vzz_1e21_V_per_m2": 12.7, "asymmetry": 0.36, "Vzz_axis": "at 18° to its shortest bond (to Pt)"}}}, "structure": {"cell": {"a": 11.86, "b": 3.745, "c": 10.378, "beta": 113.6}, "sites": [["Pt", "4i", 0.3312, 0, 0.6642], ["Sn", "2a", 0, 0, 0], ["Se", "4i", 0.0136, 0, 0.2655], ["Se", "4i", 0.3229, 0, 0.4195], ["Se", "4i", 0.3217, 0, 0.9018]], "relaxed_in": "r²SCAN+rVV10", "starting_structure": "a guess, made by putting other elements into another crystal's structure, and relaxing or resizing it with learned potentials"}, "ground_state": {"method": "r²SCAN+rVV10", "program": "dft", "energy_above_hull_meV_per_atom": 1, "magnetic_order": "none"}, "notes_on_the_results": {"notes": ["In 10²¹ V/m², Vzz comes out as +5.28 (asymmetry 0.19) at Pt. That isn't given as a value, since it's what is left of large parts that cancel, on which our codes have disagreed.", "By Löwdin's projections, Se1's p orbital along the axis of Vzz holds 1.54 electrons, and the two across it 1.41 each on average; Se2's p orbital along the axis of Vzz holds 1.50 electrons, and the two across it 1.39 each on average; Se3's p orbital along the axis of Vzz holds 1.41 electrons, and the two across it 1.51 each on average. These counts move charge from anions to cations, so they compare only between sites with like neighbours, and to about 0.03 electron. In our tests an imbalance of under 0.2 electron followed the gradient poorly.", "Where the asymmetry is near 1, Vzz's sign and axis say little.", "The remaining notes are on the crystal's structure and ground state.", "At its size, the gap in r²SCAN+rVV10 is typically 20 to 40% too narrow, by our tests, and can be under half the real one."]}, "run_times": {"this_property": ["r²SCAN+rVV10 single point with electric field gradients (9 atoms, 180 k-points): 23 s on 4 vCPUs (AMD EPYC).", "r²SCAN+rVV10 single point (9 atoms, 180 k-points): 34 s on 4 vCPUs (AMD EPYC).", "Together these used 3.8 vCPU-minutes."]}}